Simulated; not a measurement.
{"property": "how strain changes a point defect's energies", "host": "polar orthorhombic HfO2", "formula": "HfO2", "defect": "a vacancy of Hf", "symbol": "v_Hf", "method": "Plane-wave PAW DFT, in a supercell of 144 sites with one k-point away from Γ, Gaussian smearing of 0.01 eV and no symmetry, at 0 K and without vibrations, dispersion or spin–orbit coupling. Each charge starts from its own lowest site, structure and spin, which a search of many sites, rebonded shapes and random moves had found in r²SCAN and HSE06, without strain and with an older build. HSE06 relaxed the atoms to 0.005 eV/Å without strain, and to 0.01 at each strain of the series. DD-r²SCAN and r²SCAN each moved the atoms again, without strain. Each method has its own lattice and elastic constants, and its cutoff's middle is 510 eV in HSE06, 570 eV in DD-r²SCAN and 570 eV in r²SCAN. DD-r²SCAN is a dielectric-dependent global hybrid on r²SCAN, whose 21.2% of exact exchange is the inverse of r²SCAN's optical permittivity. Each relaxed cell was searched for lower electronic states. A strained one starts from the unstrained structure and magnetic order, so another form may come lower under strain. Dipoles come from the stress less the perfect supercell's, averaged over the defect's own symmetry. Charged formation energies have Kumagai and Oba's correction, with r²SCAN's static permittivity and its slope in the strain. Their dipoles take the band edge's own slope, in place of the program's estimated offset.", "known_error": "Against measurements, and as a share of their mean size, HSE06 missed the volumes of 12 dopants in Si, Ge, GaAs and diamond by 20% on average, the pressure shifts of 16 levels in Si, Ge, GaAs and InP by 19%, and the traceless dipoles of 6 defects in Si and diamond by 26%, with every clear sign right. Most of those levels' shifts are largely the band's own. No other host was checked, and so no oxide or nitride.", "definitions": "Strain and stress are positive in tension. The conventional cell's a lies along x and its b in the plane of x and y, and tensors are listed as xx, yy, zz, yz, xz and xy. The elastic dipole is minus the formation energy's slope in the strain, with the atoms' chemical potentials fixed. The relaxation volume is that energy's slope in the pressure, where 1 Å³ is 6.24 meV/GPa. It's the crystal's change of volume at a fixed number of sites. An atom's listed neighbours are only its nearest, and may leave out bonds that are over about a tenth longer. So these volumes and the series leave out the new site that a vacancy's atom may take elsewhere, which its formation volume and enthalpy would include. A charged defect's values depend on where its electrons go, and have the Fermi level tied to the valence band's top unless they name the conduction band. Where a strain splits either edge, dipoles and slopes take its mean, while the series takes the highest valence state and the lowest conduction one. Under biaxial strain the crystal is a film on the named plane with a free face, and under uniaxial stress a bar along the named direction with free sides, both by linear elasticity. The values hold only for the printed form and its copies under the host's symmetry. Any form on an unlike site or along an unlike bond wasn't strained, though it can lie close in energy and have slopes of the other sign.", "notes": ["At the charge -4: The search had doubts of its own about this state, such as a rearranged host or a poor fit to a point charge.", "By the search it can also take the charge -1 and 0, at which it wasn't strained.", "In HSE06 the correction for the charge's images gives +3 Å³ of the relaxation volume of the charge -4, which is less sure for that."], "host_crystal": {"space_group": "Pca2_1", "a_b_c_Å": {"HSE06": [5.245, 5.034, 5.061], "DD-r²SCAN": [5.226, 5.017, 5.043], "r²SCAN": [5.246, 5.03, 5.059]}, "volume_per_atom_Å3": {"HSE06": 11.14, "DD-r²SCAN": 11.02, "r²SCAN": 11.12}, "bulk_modulus_GPa": {"HSE06": 222, "DD-r²SCAN": 235, "r²SCAN": 223}, "elastic_constants_in_HSE06_GPa": {"C11": 384, "C12": 146, "C13": 108, "C22": 425, "C23": 134, "C33": 416, "C44": 100, "C55": 93, "C66": 137}, "band_gap_eV": {"HSE06": 6.09, "DD-r²SCAN": 6.9, "r²SCAN": 4.94}, "gap_under_pressure_meV_per_GPa": {"HSE06": 8.8, "DD-r²SCAN": 11.3, "r²SCAN": 11.1}, "dipole_to_add_per_unit_charge_for_the_conduction_band_in_HSE06_eV": [-0.1, 2.9, 3.4, 0.0, 0.0, 0.0]}, "states": [{"charge": -2, "net_spin_μB": 0, "structure_in_HSE06": {"point_group_within_0.1_Å": "1", "in_words": "One O lies between the sites, with 1 O at 1.45 Å and 1 Hf at 2.11 Å. A site of O, which in the perfect crystal has 3 neighbours at a mean 2.10 Å, is empty, with 2 Hf at 2.20 to 2.28 Å from its middle. A site of Hf, which in the perfect crystal has 7 neighbours at a mean 2.15 Å, is empty, with 6 O at 2.12 to 2.53 Å from its middle. The host's other largest moves are O by 0.47 Å and O by 0.39 Å.", "nearest_atoms_Å": ["O 0.33 0.41 -0.33", "O 1.76 0.18 -0.37", "Hf 0.07 1.61 -2.05", "O -1.25 -2.07 1.83", "Hf -2.46 1.68 0.64", "O 1.58 -2.50 1.90", "O 1.50 -2.56 -0.86", "O -1.44 -2.20 -0.88", "O 0.81 -0.08 2.81"]}, "Bader_charges_and_volumes_in_HSE06": "O -0.66 e and 14.1 Å³; the perfect host's Hf +2.78 e and 9.7 Å³; the perfect host's O -1.39 e and 11.9 Å³", "elastic_dipole_eV": {"HSE06": [-1.8, 10.9, 16.5, 3.8, -1.6, 0.0], "DD-r²SCAN": [-1.9, 10.6, 16.5, 4.1, -1.5, 0.0], "r²SCAN": [-2.3, 10.0, 15.9, 3.8, -1.6, 0.1]}, "relaxation_volume_Å3": {"HSE06": 5.9, "DD-r²SCAN": 5.7, "r²SCAN": 5.5}, "relaxation_volume_with_the_Fermi_level_at_the_conduction_band_Å3": {"HSE06": 3.1, "DD-r²SCAN": 2.0, "r²SCAN": 2.0}, "slopes_of_the_formation_energy": {"meV_per_%_of_biaxial_strain": {"(0 0 1)": {"HSE06": 5, "DD-r²SCAN": 11, "r²SCAN": 18}}, "meV_per_%_of_strain_under_uniaxial_stress": {"[1 0 0]": {"HSE06": 77, "DD-r²SCAN": 80, "r²SCAN": 81}}}}, {"charge": -4, "net_spin_μB": 0, "structure_in_HSE06": {"point_group_within_0.1_Å": "1", "in_words": "A site of Hf, which in the perfect crystal has 7 neighbours at a mean 2.15 Å, is empty, with 7 O at 2.18 to 2.52 Å from its middle. The host's other largest moves are O by 0.47 Å.", "nearest_atoms_Å": ["O -0.96 1.80 -0.77", "O -1.53 -1.03 1.32", "O 1.83 1.11 -0.84", "O 1.30 -1.47 1.37", "O 1.24 -1.55 -1.37", "O -1.73 -1.16 -1.38", "O 0.53 0.97 2.29"]}, "elastic_dipole_eV": {"HSE06": [7.6, 20.7, 20.0, 0.1, 0.8, -0.7], "DD-r²SCAN": [8.3, 20.9, 20.1, 0.5, 0.9, -0.8], "r²SCAN": [7.3, 19.4, 19.3, 0.4, 0.8, -0.8]}, "relaxation_volume_Å3": {"HSE06": 11.3, "DD-r²SCAN": 11.0, "r²SCAN": 10.8}, "relaxation_volume_with_the_Fermi_level_at_the_conduction_band_Å3": {"HSE06": 5.7, "DD-r²SCAN": 3.8, "r²SCAN": 3.7}, "slopes_of_the_formation_energy": {"meV_per_%_of_biaxial_strain": {"(0 0 1)": {"HSE06": -167, "DD-r²SCAN": -172, "r²SCAN": -151}}, "meV_per_%_of_strain_under_uniaxial_stress": {"[1 0 0]": {"HSE06": 18, "DD-r²SCAN": 16, "r²SCAN": 19}}}}], "levels": [{"transition": "(-2/-4)", "above_the_valence_band_eV": {"HSE06": 2.02, "DD-r²SCAN": 2.33, "r²SCAN": 1.12}, "growth_of_its_distance_from_the_valence_band_meV_per_GPa": {"HSE06": 17, "DD-r²SCAN": 17, "r²SCAN": 17}, "growth_of_its_distance_from_the_conduction_band_meV_per_GPa": {"HSE06": -8, "DD-r²SCAN": -5, "r²SCAN": -5}}], "agreement_of_the_methods": "Each of the defect's volumes and slopes has 3 methods. Of the 10 that aren't close to zero, they agree on every sign, and their range is a median 13% of the largest size. They agree on the order of the charges' volumes.", "series_in_HSE06": {"hydrostatic_pressure": {"volume_change_%": [-1.5, 0.0, 1.5], "pressure_GPa": [3.48, 0.0, -3.15], "band_gap_eV": [6.121, 6.085, 6.062], "charge_-2": {"change_in_formation_energy_meV": [111, 0, -124], "mean_distance_from_an_empty_site_of_Hf_to_its_neighbours_less_any_that_has_left_its_site_Å": [2.34, 2.365, 2.392]}, "charge_-4": {"change_in_formation_energy_meV": [227, 0, -231], "mean_distance_from_an_empty_site_of_Hf_to_its_neighbours_Å": [2.349, 2.371, 2.395]}, "(-2/-4)_above_the_valence_band_eV": [2.075, 2.018, 1.964]}, "biaxial_strain_on_(0 0 1)": {"strain_%": [-2.0, -1.0, 0.0, 1.0, 2.0], "stress_GPa": [-10.51, -5.04, 0.0, 4.52, 8.34], "volume_change_per_unit_strain": 1.42, "band_gap_eV": [6.093, 6.098, 6.085, 6.081, 6.102], "rise_of_the_valence_top_beyond_its_mean_slope_meV": [17, -2, 0, -3, -18], "charge_-2": {"change_in_formation_energy_meV": [-167, -30, 0, -14, -51], "mean_distance_from_an_empty_site_of_Hf_to_its_neighbours_less_any_that_has_left_its_site_Å": [2.325, 2.344, 2.365, 2.388, 2.413]}, "charge_-4": {"change_in_formation_energy_meV": [142, 145, 0, -180, -363], "mean_distance_from_an_empty_site_of_Hf_to_its_neighbours_Å": [2.334, 2.352, 2.371, 2.393, 2.414]}, "(-2/-4)_above_the_valence_band_eV": [2.172, 2.105, 2.018, 1.935, 1.861]}, "uniaxial_stress_along_[1 0 0]": {"strain_%": [-1.0, 0.0, 1.0], "stress_GPa": [-3.36, 0.0, 3.11], "volume_change_per_unit_strain": 0.54, "band_gap_eV": [6.071, 6.085, 6.102], "charge_-2": {"change_in_formation_energy_meV": [-84, 0, 71], "mean_distance_from_an_empty_site_of_Hf_to_its_neighbours_less_any_that_has_left_its_site_Å": [2.354, 2.365, 2.376]}, "charge_-4": {"change_in_formation_energy_meV": [-25, 0, 11], "mean_distance_from_an_empty_site_of_Hf_to_its_neighbours_Å": [2.363, 2.371, 2.379]}, "(-2/-4)_above_the_valence_band_eV": [2.047, 2.018, 1.987]}}, "run_times": ["HSE06 relaxation and search for lower states of the perfect supercell, in the DFT code (144 atoms): 43 s on one H200.", "HSE06 relaxation and search for lower states, in the DFT code, 2 runs (143 atoms): 44 s each on one H200.", "HSE06 relaxations and searches for lower states under strain of the perfect supercell, in the DFT code, 3 runs (144 atoms): 71 to 142 s each on one H200.", "HSE06 relaxations and searches for lower states under strain, in the DFT code, 2 runs (143 atoms): 258 to 287 s each on one H200.", "DD-r²SCAN relaxation and search for lower states of the perfect supercell, in the DFT code (144 atoms): 57 s on one H100.", "DD-r²SCAN relaxation and search for lower states, in the DFT code, 2 runs (143 atoms): 54 to 60 s each on one H200.", "r²SCAN relaxation and search for lower states of the perfect supercell, in the DFT code (144 atoms): 171 s on 16 vCPUs (AMD EPYC).", "r²SCAN relaxation and search for lower states, in the DFT code, 2 runs (143 atoms): 199 to 257 s each on 16 vCPUs (AMD EPYC)."]}